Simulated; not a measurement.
{"property": "local vibrational modes of a defect", "host": "zinc-blende GaP", "formula": "GaP", "defect": "Si on a site of Ga", "symbol": "Si_Ga", "charge": "+1", "space_group_of_the_host": "F-43m", "series": ["Local modes of an atom on a site of Ga in zinc-blende GaP", "Local modes of Si_Ga in zinc-blende GaP, by charge", "Local modes of Si_Ga(+1) across hosts"], "method": "Every value is calculated by DFT, and not measured, in the plane-wave PAW program VASP 6.6.1, and is in the meta-GGA r²SCAN unless it's under another method's name. The cell has 64 sites, on the lattice of r²SCAN in our DFT code, with a shifted 2×2×2 k-mesh, a cutoff of 500 eV and the PAW files Ga_d_GW, P_GW and Si. Its charge has a uniform background, and its forces no correction for that. Each run began with a rough one in PBEsol, from neutral atoms, whose mismatch in charge can set off a BRMIX warning there. The form and spin that it starts from were the lowest at this charge in HSE06, in a search of many sites, shapes and spins in our DFT code, on an earlier build, in which this charge is stable for some Fermi levels. That leaves out states whose carrier spreads into the host's bands. Such a search misses a lower form in about 4% of cases. r²SCAN relaxed that start, and moved the light atom (Si#1) by ±0.02 Å along three axes. The other force constants began as the perfect supercell's in r²SCAN, with guessed springs for new bonds. Those that a local mode needs were then calculated, by further moves along it, until at least 95% of it lay along calculated moves. That analysis is by our own code. To compare methods, r²SCAN, the screened hybrid HSE06 and the GGAs PBEsol and RPBE were each set to relax the defect in a cell of 64 sites with one k-point, and to move it there along the highest of those modes, up to three (only the highest of a degenerate set), allowing for a small change in their shape. All keep that one lattice. Each method's own would change its values. There is no dispersion term, spin–orbit coupling, temperature or zero-point expansion of the lattice.", "lab_check": "For modes of heavier atoms, r²SCAN passed a check against 45 measured lines in semiconductors, with none in an oxide. It found no mode for one. Its harmonic values of the rest were 2.0% off on average and 9% at worst, and its changes between defects in one host were 8% off, with the right sign in 269 of the 270 that were over 3%. HSE06 was about 2% off, and PBEsol and RPBE 3 to 4% too low. Over both H and heavier atoms, 45 isotope shifts were 4.6% off. Most of the measured lines were read in abstracts, reviews and tables, and no mode in a gap of the host's bands was among them.", "known_error": "No larger cell was tried in this host. In silicon, a cell of this size with this k-mesh mostly gave wavenumbers up to 3% lower than one of 216 sites, and another structure for H beside Pt or Ag. Harder PAW files at 950 eV changed 115 defects' modes by 0.5% on average and 7% at most. Moving every atom changed three defects' by at most 0.2%. A mode near a band's edge can count as local in one cell and not in another, and one can be missed if it's weakly localised, above all in a gap, or if it lies mostly on a displaced neighbour. Under 1,000 cm⁻¹ HSE06's values, which come from its forces, are now and then rough. ", "definitions": "A local mode here lies outside the perfect crystal's phonon bands (over 1% above their top, or in a gap and 2.5% clear of them), and has at least 30% of its kinetic energy on the light atoms and their neighbours. The defect's other atoms may have modes of their own, which are given apart, and only where they were calculated and lie over 2% above the bands. The point group is that of the atoms within about 3 Å of the defect, to 0.05 Å. Modes that it makes degenerate are given as one, at their mean, since the cell's shape and its k-points can split them, and can lower the point group too. Wavenumbers are harmonic unless they're called anharmonic, and are for each element's commonest isotope. Whether a mode shows in infrared absorption or Raman scattering isn't calculated. A light atom's force constants and own wavenumbers are with every other atom held, along its three principal axes, and aren't lines of a spectrum. Its quartiles are those of the wavenumbers among which its kinetic energy along that axis is shared once all atoms move. Inside the host's bands these are rough, since they rest mostly on the perfect crystal's force constants, and are no sharp lines. A small v is a vacancy.", "structure_in_r²SCAN": {"shape": "One Si lies on a 4-fold site of Ga, with 4 P at 2.29 Å.", "point_group": "Td", "atoms_Å": {"Si#1": "0.000 0.000 0.000", "P#2": "-1.320 -1.320 1.320", "P#3": "1.319 1.321 1.320", "P#4": "1.319 -1.320 -1.320", "P#5": "-1.319 1.320 -1.321"}, "largest_force_left_eV/Å": 0.01}, "electrons_in_r²SCAN": {"net_spin_μB": 0, "least_gap_within_one_spin_at_the_k_point_eV": 2.24, "energies_of_other_net_spins_above_it_unrelaxed_with_64_sites_and_one_k_point_eV": {"2 μB": 2.16}}, "top_of_the_host's_phonon_bands_in_r²SCAN": "398 cm⁻¹, from the force constants of a perfect cell of 216 sites. Those lack the long-range field of the longest longitudinal optical waves, which may lie higher, or in a gap. Without that field a gap among the optical bands can also close, and a mode in it then isn't listed.", "local_modes": [{"r²SCAN_wavenumber_cm⁻¹": 456, "degeneracy": 3, "split_in_this_cell_into_cm⁻¹": [456, 456, 456], "lies": "15% above the host's phonon bands", "shares_of_its_kinetic_energy": {"Si#1": 0.55, "P#2": 0.1, "P#4": 0.1, "P#5": 0.1, "P#3": 0.1}, "isotopes_in_r²SCAN": [{"change": "³⁰Si in place of ²⁸Si at Si#1", "wavenumber_cm⁻¹": 448, "shift_cm⁻¹": -8.3}], "by_method_with_64_sites_and_one_k_point_cm⁻¹": {"r²SCAN": 460, "HSE06": 471, "PBEsol": 450, "RPBE": 462}, "methods'_range_as_%_of_their_mean": 4.6}], "light_atoms_in_r²SCAN": [{"atom": "Si#1", "neighbours_Å": {"P#3": 2.286, "P#4": 2.286, "P#2": 2.286, "P#5": 2.287}, "principal_axes": [{"axis": "0.61 0.71 0.35", "force_constant_eV/Å²": 14.1, "own_wavenumber_cm⁻¹": 370, "quartiles_cm⁻¹": [240, 460, 460]}, {"axis": "-0.66 0.21 0.72", "force_constant_eV/Å²": 14.1, "own_wavenumber_cm⁻¹": 370, "quartiles_cm⁻¹": [240, 460, 460]}, {"axis": "-0.44 0.67 -0.60", "force_constant_eV/Å²": 14.1, "own_wavenumber_cm⁻¹": 370, "quartiles_cm⁻¹": [240, 460, 460]}]}], "bonds_by_method_with_64_sites_and_one_k_point_Å": {"mean from Si#1 to P#3, P#4, P#2 and P#5": {"r²SCAN": 2.286, "HSE06": 2.282, "PBEsol": 2.293, "RPBE": 2.282}}, "host_crystal": {"primitive_cell_Å": ["2.7260 -2.7260 0.0000", "-2.7260 0.0000 -2.7260", "2.7260 2.7260 0.0000"], "supercell_matrices": {"64 sites": [[-2, -4, -2], [-2, 0, 2], [-2, 0, -2]]}}, "run_times": ["r²SCAN relaxation, force constants and local modes, in VASP, in the small cell, on a 2×2×2 k-mesh (64 atoms): 6,747 s on 32 vCPUs (AMD EPYC).", "r²SCAN relaxation and displacements, in VASP, in the small cell (64 atoms): 672 s on 16 vCPUs (AMD EPYC).", "HSE06 relaxation and displacements, in VASP, in the small cell (64 atoms): 887 s on 32 vCPUs (Intel Xeon).", "PBEsol relaxation and displacements, in VASP, in the small cell (64 atoms): 191 s on 16 vCPUs (AMD EPYC).", "RPBE relaxation and displacements, in VASP, in the small cell (64 atoms): 218 s on 16 vCPUs (AMD EPYC).", "r²SCAN single point at another spin, in VASP, in the small cell (64 atoms): 122 s on 16 vCPUs (Intel Xeon)."]}